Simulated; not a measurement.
{"property": "nucleation of a metal on a surface: a small cluster, flat against heaped", "metal": "Sn", "atoms": 4, "substrate": "bare Ge(100), with buckled dimers (p(2×2))", "series": ["Sn clusters on bare Ge(100), with buckled dimers (p(2×2)), by the number of atoms", "Clusters of 4 atoms on bare Ge(100), with buckled dimers (p(2×2)), by the metal", "Clusters of 4 Sn atoms, by the substrate"], "slab": "The slab was cut from the bulk crystal, with 7 atomic layers and an H-capped back. The lowest 2 layers and their H are held. Its cell has 72 atoms. The p(2×2) buckling stands in for the real face's closely related c(4×2).", "method": "Plane-wave PAW DFT, with a dipole correction, a 2×2 k-mesh shifted off Γ and 0.03 eV of Gaussian smearing, from which the energies are extrapolated to none. r²SCAN+rVV10 (cutoff 510 eV) chose the structures. PBEsol (510 eV) and rev-vdW-DF2 (510 eV) relaxed those again wherever they give a value, with no wider search. All are on r²SCAN+rVV10's lattice. HSE06+D3(BJ) (510 eV) gives single points on r²SCAN+rVV10's structures. In the DFT code each final energy had a search for lower electronic states with collinear spins, which doesn't try every magnetic order. There is no spin–orbit, zero-point or thermal term, and no vibrations were calculated. The free atom is in each method's lowest state, which needn't be the real atom's.", "search": "The learned potentials PET-MAD-S v1.6.0 and PET-OMat-S v1.0.0 (with D3) and a third one relaxed 470 random, grown and altered starts, and any that split or came within 4.3 Å of its periodic image was dropped. r²SCAN+rVV10 at 450 eV on a 1×1 k-mesh shifted off Γ began to relax 19 of their low structures, and went on with 5, of which 2 had the full settings. A potential also chose some of the relaxations' steps, but every structure here ends on DFT's own forces (at most 0.06 eV/Å, or 0.08 in the other relaxed methods).", "definitions": "A cluster is heaped if an atom sits on top of others, or stands over 1.2 Å above one and clearly further from the slab, so an upright one counts. Any other is called flat, and can be tilted, puckered or even three-dimensional. Either may be a saddle. One under which a bond of the slab has parted counts apart, as reacted. Reactions, alloying and defects weren't searched for. But for their difference, the energies are of the lower of flat and heaped, and a positive binding is a gain.", "known_errors": "This method missed our own marks against measurements. In r²SCAN+rVV10, dimers' binding on metals had a median error of 47% (0.09 eV; always guessing the measured median gives 34%), too strong in 6 of 14, with the right sign in 10 of 11 changes over 0.1 eV. Lone atoms' binding, nearly all on metals, had a median error of 26% (0.53 eV; always guessing the measured median gives 15%), too strong in 21 of 26, with the right sign in 48 of 62 changes over 0.1 eV. Whether the flat cluster of six is the lower gave the observed wetting in 50 of 59 pairs, and wrongly said 'wets' in 9 and 'does not wet' in 0, while guessing that metals alone are wetted gets 50. No nitride, silica or passivated face was among these. A search of twice the effort from another seed, on 25 random pairs of this sort, ended over 0.1 eV lower for 8 of 129 structures and as much higher for 1 (by at most 1.2 eV, or 11% of that one's binding against free atoms). It found 6 forms that the first hadn't, and missed 3. With a denser mesh (and a metal one layer thicker) or a wider sheet, the binding per atom of 12 clusters of four against free atoms moved by at most 0.09 eV (2%). Heaped less flat moved by at most 0.11 eV (10% of its mean size), but for one case whose new search missed the lowest heap, by 2.0 eV.", "doubts": ["Some of these results are doubtful; see the notes after them."], "note": "Its flat form's atoms differ in height by 1.2 Å, so that form isn't a level layer.", "energies_eV": {"heaped less flat, for the whole cluster (positive if flat is lower)": {"r²SCAN+rVV10": 1.21, "PBEsol": 1.12, "rev-vdW-DF2": 1.19, "HSE06+D3(BJ)": 1.23}, "binding per atom, against lone adatoms": {"r²SCAN+rVV10": 0.38, "rev-vdW-DF2": 0.33}, "binding of the last atom, against a lone adatom": {"r²SCAN+rVV10": 0.38, "rev-vdW-DF2": 0.37}, "binding per atom, against free atoms": {"r²SCAN+rVV10": 3.57, "PBEsol": 3.69, "rev-vdW-DF2": 3.42, "HSE06+D3(BJ)": 3.6}, "binding against two clusters, of 2 and 2 atoms": {"r²SCAN+rVV10": 0.16, "PBEsol": 0.11, "rev-vdW-DF2": 0.25, "HSE06+D3(BJ)": 0.47}}, "agreement_on_the_sign": {"heaped less flat, for the whole cluster (positive if flat is lower)": "all 4 methods agree", "binding per atom, against lone adatoms": "all 4 methods agree"}, "structures_in_r²SCAN+rVV10": {"surface_cell_ang": [[11.31, 0.0], [0.0, 11.31]], "flat": {"shape": "three-dimensional", "raised_atoms": 0, "distances_between_neighbours_ang": [3.1, 3.14, 3.15, 3.15], "each_atom's_nearest_in_the_slab_ang": ["Ge 2.81, Ge 2.82, Ge 2.84", "Ge 2.74, Ge 2.74, Ge 2.89", "Ge 2.71, Ge 2.93", "Ge 2.71, Ge 2.93"], "heights_over_the_clean_slab's_highest_atom_but_H_ang": [0.84, 0.99, 2.04, 2.04], "largest_move_of_a_slab_atom_but_H_ang": 1.0, "bader_charge_e": 0.92, "atoms'_Hirshfeld_moments_muB": [0.0, 0.0, 0.0, 0.0], "moment_of_the_cell_muB": 0.0, "highest_filled_and_lowest_empty_level_on_the_mesh_from_the_vacuum_eV": [-4.72, -4.19], "binding_within_the_cluster_lifted_off_and_frozen_eV": 6.63, "binding_of_that_frozen_cluster_to_the_slab_eV": 7.65, "distance_to_its_periodic_image_ang": 7.0, "atoms_from_its_middle_ang": ["Sn -0.32 0.32 -0.64", "Sn -2.51 2.51 -0.48", "Sn 2.53 -0.31 0.56", "Sn 0.31 -2.53 0.56"], "nearest_slab_atoms_ang": ["Ge 1.03 -3.72 -1.76", "Ge 3.72 -1.02 -1.76", "Ge -2.04 4.78 -1.94", "Ge -4.78 2.04 -1.95", "Ge 2.03 0.88 -2.08", "Ge -0.88 -2.03 -2.08", "Ge 0.14 -0.15 -3.39", "Ge -2.85 2.85 -3.33"]}, "heaped": {"shape": "three-dimensional", "raised_atoms": 1, "distances_between_neighbours_ang": [2.73, 3.05, 3.08, 3.1, 3.22, 3.32], "each_atom's_nearest_in_the_slab_ang": ["Ge 2.66", "Ge 2.66, Ge 2.96", "Ge 2.82, Ge 3.00", "Ge 4.93"], "heights_over_the_clean_slab's_highest_atom_but_H_ang": [1.93, 2.07, 1.64, 4.15], "largest_move_of_a_slab_atom_but_H_ang": 0.58, "bader_charge_e": 0.47, "atoms'_Hirshfeld_moments_muB": [0.0, 0.0, 0.0, 0.0], "moment_of_the_cell_muB": 0.0, "highest_filled_and_lowest_empty_level_on_the_mesh_from_the_vacuum_eV": [-4.68, -4.02], "binding_within_the_cluster_lifted_off_and_frozen_eV": 7.92, "binding_of_that_frozen_cluster_to_the_slab_eV": 5.15, "distance_to_its_periodic_image_ang": 8.1, "atoms_from_its_middle_ang": ["Sn 0.01 1.74 -0.52", "Sn -1.76 -0.81 -0.37", "Sn 1.51 -1.10 -0.81", "Sn 0.24 0.17 1.70"], "nearest_slab_atoms_ang": ["Ge 0.37 2.64 -2.99", "Ge -2.32 -0.11 -2.89", "Ge 2.02 0.77 -2.86", "Ge -0.55 -1.92 -2.83"]}}, "states_in_HSE06+D3(BJ)": {"flat": {"moment_of_the_cell_muB": 0.0, "highest_filled_and_lowest_empty_level_on_the_mesh_from_the_vacuum_eV": [-4.83, -4.02]}, "heaped": {"moment_of_the_cell_muB": 0.0, "highest_filled_and_lowest_empty_level_on_the_mesh_from_the_vacuum_eV": [-4.76, -3.8]}, "clean slab": {"band_edges_from_the_vacuum_on_a_2x2_mesh_through_Gamma_eV": [-5.05, -4.41]}, "D3's_part_of_heaped_less_flat_which_can_jump_with_coordination_eV": 0.3}, "lone_adatom": {"binding_against_the_free_atom_eV": {"r²SCAN+rVV10": 3.19, "PBEsol": 3.29, "rev-vdW-DF2": 3.1, "HSE06+D3(BJ)": 3.21}, "in_r²SCAN+rVV10": {"each_atom's_nearest_in_the_slab_ang": ["Ge 2.68, Ge 2.77, Ge 2.83"], "heights_over_the_clean_slab's_highest_atom_but_H_ang": [0.8], "largest_move_of_a_slab_atom_but_H_ang": 0.51, "bader_charge_e": 0.43, "atoms'_Hirshfeld_moments_muB": [0.0], "moment_of_the_cell_muB": 0.0, "highest_filled_and_lowest_empty_level_on_the_mesh_from_the_vacuum_eV": [-4.84, -4.37]}}, "free_atom's_unpaired_electrons": {"r²SCAN+rVV10": 2.0, "PBEsol": 2.0, "rev-vdW-DF2": 2.0, "HSE06+D3(BJ)": 2.0}, "clean_slab_in_r²SCAN+rVV10": {"band_edges_from_the_vacuum_on_a_2x2_mesh_through_Gamma_eV": [-4.95, -4.65]}, "other_runs": "Those of the lone adatom, the clean slab and the other references are in this pair's record of two atoms, and each smaller cluster's in its own.", "notes_on_the_results": {"doubts": ["The program questioned the state or energy of the free atom in PBEsol (fractionally_occupied_shell) and the free atom in rev-vdW-DF2 (fractionally_occupied_shell)."]}, "run_times": ["relaxations with a learned potential, and not DFT, 5 runs (76 atoms): 1 to 16 s each on one shared H100.", "search for a cluster's structures on the learned potential PET-MAD-S v1.6.0 (76 atoms): 416 s on 8 vCPUs (AMD EPYC).", "search for a cluster's structures on the learned potential PET-OMat-S v1.0.0 (76 atoms): 275 s on 8 vCPUs (Intel Xeon).", "r²SCAN+rVV10 points of a first look at a cluster, in the DFT code, 8 runs (76 atoms): 11 to 17 s each on one H100.", "r²SCAN+rVV10 points of a first look at a cluster (first steps chosen on PET-MAD-S v1.6.0, corrected to them), in the DFT code, 7 runs (76 atoms): 19 to 28 s each on one H100.", "r²SCAN+rVV10 points of a first look at a cluster (first steps chosen on PET-OMat-S v1.0.0, corrected to them), in the DFT code, 4 runs (76 atoms): 17 to 24 s each on one H100.", "r²SCAN+rVV10 points that relax a cluster (first steps chosen on PET-MAD-S v1.6.0, corrected to them), in the DFT code, 2 runs (76 atoms): 17 to 37 s each on one H100.", "r²SCAN+rVV10 points that relax a cluster (first steps chosen on PET-OMat-S v1.0.0, corrected to them), in the DFT code, 2 runs (76 atoms): 18 to 42 s each on one H100.", "r²SCAN+rVV10 points that relax a cluster, with the search for lower states (first steps chosen on PET-MAD-S v1.6.0, corrected to them), in the DFT code (76 atoms): 27 s on one H100.", "r²SCAN+rVV10 points that relax a cluster, with the search for lower states, in the DFT code (76 atoms): 24 s on one H100.", "PBEsol points that relax a cluster, with the search for lower states (first steps chosen on PET-MAD-S v1.6.0, corrected to them), in the DFT code (76 atoms): 31 s on one H100.", "rev-vdW-DF2 points that relax a cluster, with the search for lower states (first steps chosen on PET-MAD-S v1.6.0, corrected to them), in the DFT code (76 atoms): 24 s on one H100.", "HSE06+D3(BJ) single point of a cluster on its slab, with the search for lower states, in the DFT code, 2 runs (76 atoms): 46 s each on one H100.", "r²SCAN+rVV10 single points of a cluster lifted off its slab, with the search for lower states, in the DFT code, 2 runs (4 atoms): 10 to 15 s each on one H100.", "PBEsol points that relax a cluster, with the search for lower states, in the DFT code (76 atoms): 22 s on one H100.", "rev-vdW-DF2 points that relax a cluster, with the search for lower states, in the DFT code (76 atoms): 25 s on one H100."]}